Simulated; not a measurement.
{"film": "amorphous In–Ga oxide (In:Ga = 1:2)", "defect": "a doubly ionised oxygen vacancy", "series": "Oxygen vacancies in whole cells of amorphous In–Ga–Zn oxides, from film to film", "method": "Plane-wave PAW DFT in our DFT code, at the one k-point (¼, ¼, ¼) and at the film's own fixed lattice. r²SCAN found the structures, with the middle of a smooth cutoff at 330 eV in the searches and then at 540 eV. HSE06, DD-PBE0 and HISS are single points at those structures, at 510 eV. DD-PBE0 has 1/ε∞ = 0.284 of exact exchange, by the film's calculated ε∞, and HISS is a double range-separated hybrid. An even number of electrons was relaxed without spin, and then tested for a lower magnetic state in r²SCAN, but not in the hybrids. \"HSE06, relaxed\" has each structure converged again in HSE06. The search alone was at the k-point (½, ½, ½). A site is named by the metals about its O in the perfect film. A vacancy's site is the O's place that is left over when all O are matched to those by the least movement. The vacancy was relaxed at every O, and again with each near O halfway into it. Further starts came from a learned potential, which relaxed nine hard shakes at every O, and annealed the 16 lowest sites for 16 ps at up to 900 K. The neutral vacancy was relaxed at every O and about the lowest ionised forms, with metals drawn together, but had no anneal of its own, which may raise the level. A neutral form counts only if it keeps its electrons, though one that gives them to the conduction band may lie lower. A minimum or a hop wasn't kept if its atoms that move over 0.5 Å (16 or more, for a neutral form) form a chain across the cell, and so join their own images. A glass can relax for good when it's disturbed. So at low or limiting minima the defect was undone and the film relaxed, and any gain of over 0.05 eV was added back there, and at each minimum that is nearer to that film than to the first. That test can miss a gain, so a low site may still owe some of its depth to one. It can also find a gain that a form hadn't taken, which puts that form too high. A vacancy's O was put back in its own place and in other holes, 24 of them for the lowest sites. Hops between those minima were then tried in rounds, the likeliest to carry the flow first, by nudged elastic bands, and each saddle was converged and relaxed down both sides. It gets the lesser of their gains, and lies no lower than either. A converged elastic band also joins its own ends, at its top, and a low one that failed to was run longer, with twice the images. A band can step over a narrow saddle or a gain, or pass through a minimum or a hop that spans the cell, and so may join its ends too low. A minimum's chain across the cell was counted from the first film. But once the search had ended, up to two refused minima of charge +2 were tested further, if they lay over 0.05 eV under the lowest and had no chain as counted from a film that had relaxed for good. Each was kept if it stayed that low after more tests for a gain, and also after allowing for its change against plain vacancies in a cell four times as large. A gain that those tests found was also added back at any kept minimum that is nearer to its film than to every earlier one. The long-range barrier is the top of the lowest way that was found from a site to its own periodic image, over the cell's lowest site, without the zero-point energy. The diffusivity D is that of one defect in equilibrium on the whole periodic network, as the mean of three axes. The search aims at the lowest way in any direction, so D is often that of one channel, which repeats from cell to cell. Rates are from harmonic transition-state theory with quantum modes and no thermal expansion, times Skodje and Truhlar's tunnelling factor for a parabolic barrier. A prefactor is one saddle's rate divided by exp(−barrier/kT), so it includes the zero-point energy, which the barrier leaves out. Every method's rate has r²SCAN's prefactor, in which any other mode within 15 cm⁻¹ of zero counts as 15. The modes are the whole cell's, at the search's settings. A site's share of the time includes its vibrations' free energy, and a rate from the lowest site counts only for that site's share. Only the sites and saddles that matter most were converged at 540 eV, and have their own hybrids and modes. The rest keep the search's energies, moved as those moved on average, though a hybrid can reorder them by a few tenths of an eV. A linear fit of ours, of the hybrids' energies to interatomic distances, then picked any further minima of charge +2 that a hybrid might put under the lowest, and up to three of those were converged too. One was passed over if it lay in another relaxed film, or if its own or a neighbour's undoing showed a gain in r²SCAN, or by that fit one of over half its depth in a hybrid. No value is the fit's. It also picked saddles to converge, where their assumed heights made a hybrid's way across seem too low or too high. A step's free energy is never taken as lower than that of either end. Where unconverged minima more than halved D in that way, the weightiest were converged too. A missed hop would make D too low, and a missed deeper site too high. A real film also has rarer and deeper sites than one cell, and other defects that trap, so fewer defects should move more slowly there. A formation energy has the Fermi level at the same method's conduction edge, with the atoms at rest, counts O from ½O₂ and H from ½H₂, and has Kumagai and Oba's correction for a charge's images, as the mean over the cell's converged structures at that charge. The level is the Fermi level at which the lowest forms that were found at the two charges tie, wherever they lie in the cell. It's counted from that edge, so one in the gap is negative. D is the vacancy's, as the net flow of O that it carries, and not a tracer's. D at the edge is for the Fermi level at the conduction edge, if the ionised vacancy freely becomes the cell's lowest neutral one, which is assumed not to move. That one's hops would raise it, and a lower neutral form would lower it. It leaves out the charge +1, and the change in vibrations between those two. In, Ga and Zn count as bonded to O within 2.65, 2.35 and 2.5 Å, and to H within 2.45, 2.2 and 2.25. A bond to O is broken or made if it passes that by 0.15 Å on both sides.", "film's_making": "The film is modelled by 8 cubic, periodic and stoichiometric cells of 180 atoms, with no surface and no hydrogen of their own. A learned potential cooled each from a melt, at 10 K/ps from 1,900 to 700 K, at no pressure. r²SCAN relaxed the cells to zero pressure, though a cube keeps a shear stress of about 1 GPa, and aged them: it put a vacancy (neutral, and +2) or a proton at each O, or a hydride beside each metal atom, relaxed, undid that and relaxed again, and kept any form that was over 0.04 eV lower with no O–O or metal–metal bond. A wider search can still find lower ones. A sputtered or ALD film isn't made so, and its structure may differ.", "known_errors": "An ionised vacancy's change fills much of so small a cell, so one cell's figures are rough. In six cells of different compositions, r²SCAN's search went on with more starts at every O, about 65% more hops and a longer anneal at 1,000 K. That found a lower way across in three, by 0.10 to 0.32 eV, and moved the barrier by 0.13 eV (root mean square; 9%) and D at 300 °C by 0.9 of a decade. In 12 cells the lowest site and the two weightiest saddles were converged again in a cell eight times as large, in r²SCAN at the lower cutoff and with no new search. The heights of 19 saddles moved by 0.27 eV (root mean square; 19% of the mean barrier), and by up to 0.8, while 5 didn't converge. None of those cells was of lowered density. A minimum that is nearer to several relaxed films than to the first takes the greatest of their gains, which may be too much. At the search's own sites every method takes r²SCAN's gain, which the lowest has in about a third of the cells. Some of a site's depth in a hybrid may be a gain of the film's that r²SCAN lacks. The remaining tests were of single hops in such films. At the full cutoff and with opposite finite differences, 12 hops' r²SCAN prefactors moved by 0.08 of a decade (root mean square; 20%), but the harmonic approximation itself wasn't tested. At the same structures, 31 r²SCAN barriers differed in VASP by 0.05 eV (root mean square; 6%). Against the RPA at the same structures, 36 barriers of defects with H were on average 12% lower in r²SCAN, and 7 to 8% in HSE06 and DD-PBE0, while HISS's scattered by 12%. For 24 of bare vacancies, the root mean square difference was 5% in HSE06 and DD-PBE0, 10% in r²SCAN and 14% in HISS.", "lab_check": "We found no measured barrier or rate that is known to be this defect's, so these values are unchecked. Models of films' anneals and transistors' drift that were built on like calculations have missed their tests against measurements.", "cell": {"name": "cell 4", "atoms": "In24 Ga48 O108", "side_Å": 13.1, "film's_density_g/cm³": 5.82, "defects_per_cm³": "4e+20"}, "search": "800 relaxations and 630 tried hops gave 586 minima and 321 saddles that were kept. Of those, 8 sites and 10 tops were converged at 540 eV and kept, which in r²SCAN at 300 °C have 96% of the defect's time and 96% of the resistance. The main ones are given.", "lowest_sites": [{"site": "O 172 (Ga3)", "film's_change": {"furthest_move": "Ga by 2.41 Å", "move_over_0.5_Å": "3 Ga, 8 O and 1 In", "bonds_broken": "1 In–O and 6 Ga–O", "bonds_made": "5 In–O and 6 Ga–O"}, "over_the_lowest_eV": {"r²SCAN": 0.0, "HSE06": 0.0, "DD-PBE0": 0.0, "HISS": 0.0, "HSE06, relaxed": 0.0}, "share_of_the_defect's_time_in_r²SCAN": {"100 °C": "71%", "400 °C": "38%"}, "notes": ["The site and the change that are given are counted from the first film, by which this form spans the cell. It lies nearer to a film that has itself relaxed, in which it's the vacancy of an O on InGa2, 7.3 Å from that site, and moves 6 atoms by over 0.5 Å. It was kept after the search had ended, so no hop from it or neutral form about it was tried, and the barrier and D take the search's way across, which wasn't sought in its own film.", "In r²SCAN at the search's settings it lies 0.10 eV (8% of the long-range barrier) under the lowest site that the search kept. Relaxed again in a cell four times as large, where its form may change, it falls by 0.02 eV (2%) against plain vacancies, which isn't included.", "Its own film has gained 0.43 eV in the search's r²SCAN, and at the higher cutoffs 0.44 eV in r²SCAN, 0.30 eV in HSE06, 0.30 eV in DD-PBE0 and 0.25 eV in HISS. Each method had its own gain added back, with HSE06's for relaxed HSE06. For D that gain is a free energy, with both films' vibrations, and is never under zero. The search's own sites lack those corrections, so their shares of the time don't quite compare, and for D at the edge the neutral form has the vibrations of the lowest of them."]}, {"site": "O 172 (Ga3)", "film's_change": {"furthest_move": "O by 0.99 Å", "move_over_0.5_Å": "7 O and 2 Ga", "bonds_broken": "6 Ga–O", "bonds_made": "1 In–O and 3 Ga–O"}, "over_the_lowest_eV": {"r²SCAN": 0.1, "HSE06": 0.27, "DD-PBE0": 0.29, "HISS": 0.35, "HSE06, relaxed": 0.25}, "share_of_the_defect's_time_in_r²SCAN": {"100 °C": "15%", "400 °C": "28%"}, "notes": ["Here or in a minimum beside it the film itself has relaxed for good, for which 0.10 eV, from the search, was added to every method's energy."]}], "lowest_way_across_in_r²SCAN": {"steps": 12, "sites": "O 88 (Ga3), O 96 (Ga3), O 72 (InGa2), O 97 (Ga3), O 88 (Ga3)"}, "limiting_steps": [{"step": "the film rearranges about the defect", "top": "a saddle", "sites": ["Ga3", "InGa2"], "O_moves_Å": 1.36, "film's_change": {"furthest_move": "O by 1.36 Å", "move_over_0.5_Å": "5 O and 1 Ga", "bonds_broken": "1 In–O and 3 Ga–O", "bonds_made": "1 In–O and 2 Ga–O"}, "moving_O's_metals": "Ga at 1.78 Å (4 O), Ga at 1.82 Å (5 O)", "atoms_within_3.5_Å_of_the_moving_O_xyz": "O 0.00 0.00 0.00; Ga -0.39 -1.65 0.53; Ga 0.64 1.40 0.97; Ga 1.92 -0.71 -1.41; O 1.05 -2.22 -0.66; O -0.10 2.69 -0.28; O 0.92 0.17 2.59; O -2.69 0.55 -0.46; O 2.10 1.16 -1.44; Ga -2.51 -1.11 -1.32; O -1.12 -1.67 -2.34; O -2.22 -2.21 0.20; O -0.38 1.26 -2.92; O 2.45 1.93 0.97; In -1.77 2.26 -1.57; O -0.18 -2.64 2.04", "imaginary_wavenumber_cm⁻¹": 102, "over_the_lowest_site_eV": {"r²SCAN": 1.13, "HSE06": 1.31, "DD-PBE0": 1.36, "HISS": 1.51, "HSE06, relaxed": 1.31}, "prefactor_from_r²SCAN's_lowest_site_THz": {"100 °C": 16.0, "200 °C": 13.0, "300 °C": 11.0, "400 °C": 9.8}, "share_of_the_network's_resistance_in_r²SCAN": {"100 °C": "31%", "400 °C": "54%"}}, {"step": "O moves into the vacancy", "top": "a saddle", "sites": ["Ga3", "Ga3"], "O_moves_Å": 1.85, "film's_change": {"furthest_move": "O by 1.85 Å", "move_over_0.5_Å": "5 O and 2 Ga", "bonds_broken": "1 In–O and 5 Ga–O", "bonds_made": "2 In–O and 4 Ga–O"}, "moving_O's_metals": "Ga at 1.90 Å (4 O), Ga at 1.97 Å (5 O), Ga at 2.24 Å (5 O)", "atoms_within_3.5_Å_of_the_moving_O_xyz": "O 0.00 0.00 0.00; Ga -1.58 0.68 0.81; Ga 0.73 -0.48 1.76; Ga 1.25 1.86 0.01; O 0.40 1.44 1.84; Ga 1.12 -0.19 -2.43; O -2.32 1.32 -0.77; O 0.88 -2.38 1.24; O 1.86 1.34 -1.70; O -2.12 -0.81 1.79; Ga 0.61 -2.79 -0.54; O 1.69 -1.78 -1.67; O 2.59 -0.50 1.47; O 0.12 3.29 -0.45; O -0.51 -0.44 -3.31", "imaginary_wavenumber_cm⁻¹": 88, "over_the_lowest_site_eV": {"r²SCAN": 1.28, "HSE06": 1.54, "DD-PBE0": 1.64, "HISS": 1.94, "HSE06, relaxed": 1.52}, "prefactor_from_r²SCAN's_lowest_site_THz": {"100 °C": 570.0, "200 °C": 380.0, "300 °C": 300.0, "400 °C": 260.0}, "share_of_the_network's_resistance_in_r²SCAN": {"100 °C": "49%", "400 °C": "20%"}, "sets_the_barrier_in": ["r²SCAN", "HSE06", "DD-PBE0", "HSE06, relaxed"]}, {"step": "the film rearranges about the defect", "top": "a saddle", "sites": ["Ga3", "Ga3"], "O_moves_Å": 1.43, "film's_change": {"furthest_move": "O by 1.43 Å", "move_over_0.5_Å": "3 O", "bonds_broken": "1 In–O and 2 Ga–O", "bonds_made": "1 In–O and 1 Ga–O"}, "moving_O's_metals": "Ga at 1.91 Å (5 O), Ga at 1.97 Å (5 O), Ga at 2.23 Å (5 O)", "atoms_within_3.5_Å_of_the_moving_O_xyz": "O 0.00 0.00 0.00; Ga -1.53 0.72 0.89; Ga 0.73 -0.50 1.76; Ga 1.26 1.84 0.04; O 0.32 1.41 1.89; Ga 1.13 -0.19 -2.37; O -2.32 1.34 -0.68; O 1.86 1.37 -1.68; O 2.55 -0.39 1.28; Ga 0.67 -2.77 -0.42; O -2.10 -0.79 1.84; O 0.97 -2.38 1.37; O 1.70 -1.78 -1.61; O 0.13 3.28 -0.39; O -0.50 -0.45 -3.26; O -0.81 -3.01 -1.51; Ga -1.61 -1.75 -2.55", "imaginary_wavenumber_cm⁻¹": 90, "over_the_lowest_site_eV": {"r²SCAN": 1.32, "HSE06": 1.62, "DD-PBE0": 1.75, "HISS": 2.15, "HSE06, relaxed": 1.6}, "prefactor_from_r²SCAN's_lowest_site_THz": {"100 °C": 880.0, "200 °C": 520.0, "300 °C": 390.0, "400 °C": 330.0}, "share_of_the_network's_resistance_in_r²SCAN": {"100 °C": "11%", "400 °C": "3%"}}, {"step": "O moves into the vacancy", "top": "a saddle", "sites": ["Ga3", "Ga3"], "O_moves_Å": 1.73, "film's_change": {"furthest_move": "O by 1.73 Å", "move_over_0.5_Å": "6 O, 4 Ga and 1 In", "bonds_broken": "1 In–O and 5 Ga–O", "bonds_made": "1 In–O and 6 Ga–O"}, "moving_O's_metals": "Ga at 1.88 Å (5 O), Ga at 1.88 Å (5 O)", "atoms_within_3.5_Å_of_the_moving_O_xyz": "O 0.00 0.00 0.00; Ga 1.10 0.17 -1.52; Ga -1.80 -0.48 0.20; Ga -0.70 2.23 1.09; In 0.42 -0.63 2.63; O -2.39 1.24 0.55; O -1.95 -0.87 -1.74; O 2.21 -0.88 1.48; O -1.55 -1.52 1.81; O 1.18 2.16 -1.48; O -0.52 1.15 2.68; O 2.85 0.46 -0.87; O 1.16 2.79 1.11; Ga 2.47 2.10 -0.02; O 0.27 0.50 -3.25; O 1.90 -1.37 -2.52", "imaginary_wavenumber_cm⁻¹": 70, "over_the_lowest_site_eV": {"r²SCAN": 1.53, "HSE06": 1.65, "DD-PBE0": 1.67, "HISS": 1.7, "HSE06, relaxed": 1.64}, "prefactor_from_r²SCAN's_lowest_site_THz": {"100 °C": 32.0, "200 °C": 29.0, "300 °C": 28.0, "400 °C": 27.0}, "share_of_the_network's_resistance_in_r²SCAN": {"100 °C": "0%", "400 °C": "0%"}, "sets_the_barrier_in": ["HISS"]}], "long-range_barrier_eV": {"r²SCAN": 1.28, "HSE06": 1.54, "DD-PBE0": 1.64, "HISS": 1.71, "HSE06, relaxed": 1.52}, "its_range_across_methods": {"eV": 0.43, "percent_of_their_mean": 28}, "that_barrier_plus_the_lowest_site's_formation_energy_eV": {"r²SCAN": 3.32, "HSE06": 3.72, "DD-PBE0": 4.72, "HISS": 4.86, "HSE06, relaxed": 3.77}, "plainly_relaxed_vacancies_over_the_lowest_site_in_r²SCAN_eV": {"least": 0.17, "median": 1.58}, "level_(+2/0)_between_the_lowest_forms,_from_the_conduction_edge_eV": {"r²SCAN": 0.46, "HSE06": 0.27, "DD-PBE0": -0.16, "HISS": -0.08, "HSE06, relaxed": 0.24}, "diffusivity": {"100 °C": {"log10_of_D_in_cm²/s": {"r²SCAN": -17.0, "HSE06": -20.2, "DD-PBE0": -21.6, "HISS": -24.1, "HSE06, relaxed": -20.0}, "range_in_decades": 7.1, "log10_of_D_at_the_edge": {"r²SCAN": -17.0, "HSE06": -20.2, "DD-PBE0": -25.7, "HISS": -26.0, "HSE06, relaxed": -20.0}}, "200 °C": {"log10_of_D_in_cm²/s": {"r²SCAN": -13.7, "HSE06": -16.0, "DD-PBE0": -17.1, "HISS": -19.3, "HSE06, relaxed": -15.9}, "range_in_decades": 5.6, "log10_of_D_at_the_edge": {"r²SCAN": -13.7, "HSE06": -16.0, "DD-PBE0": -20.2, "HISS": -20.8, "HSE06, relaxed": -15.9}}, "300 °C": {"log10_of_D_in_cm²/s": {"r²SCAN": -11.7, "HSE06": -13.4, "DD-PBE0": -14.2, "HISS": -16.2, "HSE06, relaxed": -13.2}, "range_in_decades": 4.4, "log10_of_D_at_the_edge": {"r²SCAN": -11.7, "HSE06": -13.4, "HSE06, relaxed": -13.2}}, "400 °C": {"log10_of_D_in_cm²/s": {"r²SCAN": -10.3, "HSE06": -11.5, "DD-PBE0": -12.2, "HISS": -13.9, "HSE06, relaxed": -11.4}, "range_in_decades": 3.6, "log10_of_D_at_the_edge": {"r²SCAN": -10.3, "HSE06": -11.5, "DD-PBE0": -14.2, "HISS": -14.8, "HSE06, relaxed": -11.4}}}, "Arrhenius_fit_of_D": {"activation_energy_eV": {"r²SCAN": 1.1, "HSE06": 1.45, "DD-PBE0": 1.57, "HISS": 1.69, "HSE06, relaxed": 1.42}, "log10_of_D0_in_cm²/s": {"r²SCAN": -2.0, "HSE06": -0.7, "DD-PBE0": -0.4, "HISS": -1.3, "HSE06, relaxed": -0.7}}, "notes": ["The defect was undone at 40 minima of charge +2, and gains of up to 0.59 eV were added back at 108 of all 586. Without that, r²SCAN's barrier in the search would be 1.71 eV and not 1.28.", "In the search's r²SCAN a refused minimum lay 0.15 eV (12% of the long-range barrier) under the lowest site, in a film that had relaxed for good, with the gain that was then known added back. It wasn't kept, as its own or a neighbouring minimum's test found a still lower film, though it may not have taken all that gain."], "run_times": ["rough r²SCAN relaxations of a search, in our DFT code, 57 runs (180 atoms): 33 to 1,201 s each on 8 vCPUs (AMD EPYC, Intel Xeon).", "rough r²SCAN searches for saddles, from guesses or nudged elastic bands, with their descents, in our DFT code, 210 runs (179 atoms): 25 to 180 s each on one H200.", "rough r²SCAN relaxations of a search, in our DFT code, 169 runs (180 atoms): 8 to 51 s each on one H200.", "rough r²SCAN nudged elastic bands with twice the images, and their saddles and descents, in our DFT code, 3 runs (179 atoms): 50 to 65 s each on one H200.", "rough r²SCAN relaxations of a search, in our DFT code, 39 runs (180 atoms): 102 to 1,475 s each on 4 vCPUs (AMD EPYC, Intel Xeon).", "rough r²SCAN relaxations in a cell four times as large, in our DFT code, 6 runs (719 to 720 atoms): 234 to 878 s each on 16 vCPUs (AMD EPYC, Intel Xeon).", "r²SCAN relaxation and single point, in our DFT code, 7 runs (179 atoms): 11 to 16 s each on one H200.", "single points in HSE06, DD-PBE0, HISS, with the search for lower states, in our DFT code, 16 runs (179 atoms): 36 to 48 s each on one H200.", "HSE06 relaxation and single point, in our DFT code, 7 runs (179 atoms): 19 to 24 s each on one H200.", "the whole cell's rough r²SCAN force constants, by finite differences, in our DFT code, 16 runs (179 atoms): 114 to 149 s each on one H200.", "r²SCAN saddle search and single point, in our DFT code, 9 runs (179 atoms): 12 to 18 s each on one H200.", "HSE06 saddle search and single point, in our DFT code, 9 runs (179 atoms): 27 to 53 s each on one H200.", "the molecule O₂ in each method, in our DFT code (2 atoms): 44 s on one H200.", "r²SCAN relaxation and single point, in our DFT code, 2 runs (179 to 180 atoms): 336 to 497 s each on 8 vCPUs (Intel Xeon).", "single points in HSE06, DD-PBE0, HISS, with the search for lower states, in our DFT code, 3 runs (179 to 180 atoms): 40 to 50 s each on one H100.", "HSE06 relaxation and single point, in our DFT code (179 atoms): 42 s on one H100.", "the whole cell's rough r²SCAN force constants, by finite differences, in our DFT code, 4 runs (179 to 180 atoms): 130 to 204 s each on one H100.", "r²SCAN saddle search and single point, in our DFT code (179 atoms): 525 s on 8 vCPUs (Intel Xeon).", "HSE06 saddle search and single point, in our DFT code (179 atoms): 29 s on one H100."]}